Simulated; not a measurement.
{"material": "Pm-3m MgAg(100) on Pmc2₁ AlGaN₂(010) [wurtzite (10-10)]", "family": "metals on semiconductors and insulators", "design": {"substrate": "AlGaN2", "film": "MgAg", "fit": 1}, "method": "One abrupt interface between two stoichiometric slabs in vacuum, at 0 K, with the film strained to the substrate. Indices are on the axes of each space group's standard setting. Each crystal was relaxed beforehand in r²SCAN+rVV10 in VASP. The learned potential PET-MAD ranked its faces and endings, and with D3 chose the arrangement, and but for magnetic metals and some other magnets set the film's thinning and inner displacements and each slab's far face, which DFT holds as they are. r²SCAN+rVV10 in our DFT code (PAW, 480 eV, dipole correction) relaxed up to 6 Å on each side of the interface, and the same atoms of each slab alone, for up to three pairs of endings. The values are those of the pair with the highest work of separation less the cost of its two cuts, which is the potential's less what the bare slabs gain in DFT. Band edges are those of the unstrained bulk crystals in HSE06, plus any spin–orbit shift from r²SCAN in VASP, lined up by the atoms' potentials in each slab's middle, and followed to the interface along any field there.", "check_against_measurements": {"summary": "The barriers were compared with published measurements on 249 pairs, whatever face was measured and with a pair's two barriers related by its measured gap, and were 0.45 eV off for electrons and 0.53 for holes (root mean square), with the largest misses on wide gaps. Their differences between two substrates under one metal beat predicting none, though for electrons only narrowly without the gaps of over 5 eV, but those between two metals on one substrate didn't: they were 0.44 eV off against 0.38, though 70% of those measured at 0.2 eV or more had the right sign. The works were compared with those of 62 pairs, mostly from liquid drops on ceramics or glass and then raised by 28% (the median by which the solid metals' calculated surface energies exceed their liquids' measured surface tensions), and were 0.76 J/m² too high on average, most of all on nitrides, SiC and diamond, and their differences were worse than predicting none (1.04 against 0.54 J/m²). The dipole is unchecked. Where two metals' barriers were calculated to differ by 0.65 eV or more, the measured difference was typically a third of that, so a ranking of metals is the calculation's, and may not hold in real contacts. The 25 electron barriers that were calculated at 0.6 eV or less, with 1.5 eV or more for holes, were 0.5 eV too low on average. About a fifth of the library was added after this comparison: most of its magnets, ordered alloys and semimetals, every crystal of over 24 atoms, and those with Pr, Nd or a noble gas. Eleven electron barriers with those metals, seven of them Cr's, were then 0.77 eV off, or 0.43 without Cr on BN, which was 2.2 eV too low. Three more were stopped unfinished.", "properties": {"electron barrier": {"bar": "missed, with an error in a change of substrate of 0.63 eV, against a bar of 0.40 and 1.31 for predicting no change", "least_change_taken_as_resolved": "0.65 eV"}, "hole barrier": {"bar": "missed, with an error in a change of substrate of 0.80 eV, against a bar of 0.40 and 1.71 for predicting no change", "least_change_taken_as_resolved": "0.8 eV"}}, "failed": {"a barrier's change between two metals on one substrate": "an error of 0.44 eV, against a bar of 0.40 and 0.38 for predicting no change", "work of separation": "an error in a change of 1.04 J/m², against a bar of 0.45 and 0.54 for predicting no change"}}, "warnings": ["Under this face, AlGaN₂'s ordered cell has planes with unlike shares of Ga and Al, where a random alloy's are alike. So its bare levels and the values belong to this ordering and ending, and needn't be the alloy's.", "AlGaN₂ is a small ordered cell, which stands for a crystal whose mixed atoms are usually disordered. Its gap and band edges may differ from a random one's by a few tenths of an eV.", "Nothing tests how far the two crystals would react in time, or whether this interface could be grown. Other faces, endings or oxygen contents can give very different values."], "caution": "Some of these results are doubtful; see the notes after them.", "substrate": {"formula": "AlGaN2", "space_group": "Pmc2_1", "lattice_lengths_A": [3.141, 5.435, 5.088], "face": "(010)", "cells_in_the_ending": 1, "outer_planes_before_relaxing": "GaN, AlN at 0.9 Å, AlN at 2.7 Å", "on_the_relaxed_bare_face": "each element's outermost atom lies at a depth of 0.0 Å for N, 0.2 Å for Ga and 0.8 Å for Al", "hse06_gap_eV": 4.39, "r2scan_rvv10_gap_without_spin_orbit_coupling_eV": 3.55, "spin_orbit_coupling_included": true, "bare_ionisation_energy_eV": 6.84, "bare_electron_affinity_eV": 2.45}, "film": {"formula": "MgAg", "space_group": "Pm-3m", "lattice_lengths_A": [3.286, 3.286, 3.286], "face": "(100)", "cells_in_the_ending": 1, "outer_planes_before_relaxing": "Mg, Ag at 1.6 Å", "on_the_relaxed_bare_face": "each element's outermost atom lies at a depth of 0.0 Å for Mg and 1.6 Å for Ag", "note": "The lattice lengths are the unstrained crystal's, and the bare levels the strained film's.", "bare_work_function_eV": 3.5}, "fit": "3 cells of MgAg(100) on 2 of AlGaN₂(010), with [010] along [100], in 32.0 Å² and 88 atoms; the film is strained by +3.2% and −4.4% in the plane and +0.9% along its normal", "values": {"electron_barrier_eV": 1.77, "hole_barrier_eV": 2.62, "work_of_separation_J_per_m2": 1.85, "shortest_distance_across_A": 2.29, "interface_dipole_eV": -0.72}, "standard_errors": {}, "definitions": {"electron_barrier_eV": "The substrate's conduction edge less the Fermi level.", "hole_barrier_eV": "The Fermi level less the substrate's valence edge.", "work_of_separation_J_per_m2": "The energy to part the interface into two relaxed slabs, with the film still strained.", "shortest_distance_across_A": "The shortest distance between an atom of the substrate and one of the film.", "interface_dipole_eV": "How far joining raises the film's levels against the substrate's, from where a common vacuum level puts them."}, "search": ["the learned potential PET-MAD, with D3's dispersion, relaxed 32 placings of 2 pairs of endings, and has a work of separation of 2.14 J/m² for this one", "AlGaN₂ ends, before relaxing and in one cell of its face, in GaN, AlN at 0.9 Å, AlN at 2.7 Å", "MgAg ends, before relaxing and in one cell of its face, in Mg, Ag at 1.6 Å", "AlGaN₂'s indices are on its ordered cell's axes, and its (010) is the (10-10) face of its parent wurtzite"], "other_endings": ["in the same DFT with MgAg ending in Ag, Mg at 1.6 Å, which ranks 0.33 J/m² behind: electron barrier 2.19 eV, hole barrier 2.20 eV, dipole −0.39 eV and work of separation 1.54 J/m², with a bare work function of 4.25 eV for MgAg and Ag–N nearest across (its joined cell's furthest atom, of Mg, moved 0.57 Å)"], "bonding": "shortest distance across 2.29 Å (Mg–N, the film's atom first); contacts within 1.17 times their covalent radii and 0.7 Å of both atoms' shortest: Mg–N 12.5 per nm² at 2.29–2.34 Å, Mg–Al 6.3 per nm² at 2.64–2.75 Å, Mg–Ga 12.5 per nm² at 2.81–2.88 Å, Ag–Ga 3.1 per nm² at 2.90 Å", "structure": {"cell_A": [[3.141, 0.0, 0.0], [0.0, 10.175, 0.0], [0.0, 0.0, 48.0]], "symbols": "Ga N Al N N Al N Ga Ga N Al N N Al N Ga Ga N Al N N Al N Ga Ga N Al N N Al N Ga Ga N Al N N Al N Ga Ga N Al N N Al N Ga Ga N Al N N Al N Ga Ga N Al N N Al N Ga Ag Mg Ag Mg Ag Mg Ag Mg Ag Mg Ag Mg Ag Mg Ag Mg Ag Mg Ag Mg Ag Mg Ag Mg", "substrate_atoms": 64, "positions_from_the_learned_potential_A": [[3.14, 0.17, 7.59], [0.0, 1.96, 7.37], [1.57, 2.53, 8.14], [1.57, 4.42, 8.24], [1.57, 1.89, 9.98], [1.57, 0.01, 10.06], [3.14, 4.5, 10.89], [3.14, 2.53, 10.9], [0.0, 0.0, 12.74], [0.0, 1.96, 12.77], [1.57, 2.54, 13.65], [1.57, 4.43, 13.68], [1.57, 1.89, 15.41], [1.57, 0.0, 15.45], [0.0, 4.51, 16.32], [0.0, 2.55, 16.35], [0.0, 0.0, 18.18], [0.0, 1.96, 18.21], [1.57, 2.54, 19.08], [1.57, 4.43, 19.12], [1.57, 1.89, 20.85], [1.57, 0.0, 20.88], [0.0, 4.51, 21.75], [0.0, 2.55, 21.78], [3.14, 0.01, 23.58], [0.0, 1.97, 23.65], [1.57, 2.57, 24.51], [1.57, 4.45, 24.58], [1.57, 1.89, 26.28], [1.57, 0.01, 26.22], [3.14, 4.46, 27.31], [0.0, 2.47, 27.25], [3.14, 5.26, 7.59], [0.0, 7.05, 7.37], [1.57, 7.62, 8.14], [1.57, 9.51, 8.24], [1.57, 6.98, 9.98], [1.57, 5.1, 10.06], [3.14, 9.59, 10.89], [3.14, 7.62, 10.9], [0.0, 5.09, 12.74], [0.0, 7.05, 12.77], [1.57, 7.63, 13.65], [1.57, 9.52, 13.68], [1.57, 6.98, 15.41], [1.57, 5.09, 15.45], [0.0, 9.6, 16.32], [0.0, 7.63, 16.35], [0.0, 5.09, 18.18], [0.0, 7.05, 18.21], [1.57, 7.63, 19.08], [1.57, 9.52, 19.12], [1.57, 6.98, 20.85], [1.57, 5.09, 20.88], [0.0, 9.6, 21.75], [0.0, 7.63, 21.78], [3.14, 5.09, 23.61], [0.0, 7.04, 23.65], [1.57, 7.62, 24.5], [1.57, 9.51, 24.51], [1.57, 7.0, 26.29], [1.57, 5.1, 26.34], [3.14, 9.7, 27.22], [0.0, 7.69, 27.26], [0.01, 8.87, 40.63], [1.58, 0.39, 39.06], [0.01, 8.87, 37.39], [1.58, 0.39, 35.76], [0.01, 8.87, 34.1], [1.58, 0.56, 32.38], [0.01, 9.0, 30.98], [1.59, 10.15, 28.85], [0.01, 5.48, 40.63], [1.58, 7.18, 39.06], [0.01, 5.48, 37.39], [1.58, 7.18, 35.76], [0.01, 5.48, 34.1], [1.58, 7.19, 32.56], [0.01, 5.38, 31.02], [1.58, 7.15, 29.59], [0.01, 2.09, 40.63], [1.58, 3.78, 39.06], [0.01, 2.09, 37.39], [1.58, 3.79, 35.76], [0.01, 2.09, 34.1], [1.58, 3.61, 32.37], [0.01, 2.04, 30.13], [1.57, 4.2, 28.95]], "relaxed_positions_A": [[3.14, 0.17, 7.59], [0.0, 1.96, 7.37], [1.57, 2.53, 8.14], [1.57, 4.42, 8.24], [1.57, 1.89, 9.98], [1.57, 0.01, 10.06], [3.14, 4.5, 10.89], [3.14, 2.53, 10.9], [0.0, 0.0, 12.74], [0.0, 1.96, 12.77], [1.57, 2.54, 13.65], [1.57, 4.43, 13.68], [1.57, 1.89, 15.41], [1.57, 0.0, 15.45], [0.0, 4.51, 16.32], [0.0, 2.55, 16.35], [0.0, 0.0, 18.18], [0.0, 1.96, 18.21], [1.57, 2.54, 19.08], [1.57, 4.43, 19.12], [1.57, 1.89, 20.85], [1.57, 0.0, 20.88], [0.0, 4.51, 21.75], [0.0, 2.55, 21.78], [3.14, 0.01, 23.59], [0.0, 1.97, 23.64], [1.57, 2.56, 24.52], [1.57, 4.44, 24.57], [1.57, 1.87, 26.27], [1.57, -0.01, 26.24], [3.14, 4.45, 27.3], [0.0, 2.44, 27.29], [3.14, 5.26, 7.59], [0.0, 7.05, 7.37], [1.57, 7.62, 8.14], [1.57, 9.51, 8.24], [1.57, 6.98, 9.98], [1.57, 5.1, 10.06], [3.14, 9.59, 10.89], [3.14, 7.62, 10.9], [0.0, 5.09, 12.74], [0.0, 7.05, 12.77], [1.57, 7.63, 13.65], [1.57, 9.52, 13.68], [1.57, 6.98, 15.41], [1.57, 5.09, 15.45], [0.0, 9.6, 16.32], [0.0, 7.63, 16.35], [0.0, 5.09, 18.18], [0.0, 7.05, 18.21], [1.57, 7.63, 19.08], [1.57, 9.52, 19.12], [1.57, 6.98, 20.85], [1.57, 5.09, 20.88], [0.0, 9.6, 21.75], [0.0, 7.63, 21.78], [3.14, 5.09, 23.62], [0.0, 7.04, 23.63], [1.57, 7.62, 24.52], [1.57, 9.51, 24.5], [1.57, 6.98, 26.29], [1.57, 5.08, 26.35], [3.14, 9.68, 27.23], [0.0, 7.67, 27.31], [0.01, 8.88, 40.65], [1.58, 0.4, 39.08], [0.01, 8.88, 37.4], [1.58, 0.4, 35.78], [0.01, 8.88, 34.12], [1.58, 0.56, 32.4], [0.01, 9.02, 30.98], [1.58, 10.19, 28.88], [0.01, 5.49, 40.65], [1.58, 7.18, 39.08], [0.01, 5.49, 37.4], [1.58, 7.18, 35.78], [0.01, 5.49, 34.12], [1.58, 7.2, 32.57], [0.01, 5.37, 31.02], [1.58, 7.16, 29.59], [0.01, 2.1, 40.65], [1.58, 3.79, 39.08], [0.01, 2.1, 37.4], [1.58, 3.79, 35.78], [0.01, 2.1, 34.12], [1.58, 3.62, 32.4], [0.01, 2.07, 30.17], [1.58, 4.19, 28.95]], "largest_force_eV_per_A": 0.067}, "notes_on_the_results": {"known_limit": "Against measurements of liquid metals on crystals with a gap, this method's works of separation did worse than predicting no change. They are those of ideal, clean faces, and can be many times the measured ones, above all on diamond, SiC and nitrides. "}, "run_times": ["structure search with the learned potential PET-MAD and D3 (88 atoms): 230 s on 16 vCPUs (AMD EPYC).", "r²SCAN+rVV10 potentials and edges of a bulk crystal in our DFT code (8 atoms): 5 s on 16 vCPUs (AMD EPYC).", "HSE06 band edges of a bulk crystal in our DFT code (8 atoms): 7 s on 16 vCPUs (AMD EPYC).", "r²SCAN+rVV10 relaxation of a slab in our DFT code, 5 runs (24 to 88 atoms): 18 to 871 s each on 16 vCPUs (AMD EPYC, Intel Xeon).", "r²SCAN+rVV10 single point of a slab in our DFT code, 5 runs (24 to 88 atoms): 19 to 256 s each on 16 vCPUs (AMD EPYC)."]}